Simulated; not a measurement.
{"series": "Thermal ALD from Ru(PhEt)(chd) and O3 and then H2", "what_changes": "the film or its face", "about": "These values are gathered from the members' own records, and the series may have further members that aren't given here. A pair of members is compared in the methods that have both. The methods disagree on it if two put it in opposite orders, each by more than any stated margin, and it's otherwise too close to tell if one is within that margin. Signs are counted likewise. A percentage is null where the mean size is within the margin. Agreement between methods doesn't show that they're right.", "quantities": [{"quantity": "the lowest temperature at which the film grows, limited or not, in K", "methods_and_checks": ["Our own mean-field simulations of thermal ALD on one face of the film, every 25 °C from 50 to 650 °C, with rate constants from plane-wave DFT: rev-vdW-DF2's structures and vibrations, and each functional's single points. Doses are 10 Pa of the precursor for 2 s and 100 Pa of each co-reactant for 10 s. optB88-vdW is close kin to rev-vdW-DF2, and RPBE has no dispersion, which can give a molecule a false barrier to landing. The model has only the film's own surface and buries free carbon only where a quantity says so, so it can miss the decomposition that ends a real window. It assumes that by-products never return, so that an uphill cycle can run, that a dose of Si or B limits itself, and that just one layer of a compound film can react in a cycle, and mixes freely. It also assumes that H and a co-reactant's own species don't crowd the precursor's, though in DFT's layers they do. Many windows rest on that, so a note gives rev-vdW-DF2's value with shared crowding where it differs. Each cycle has its own list of steps, whose choice can change a carbon-bearing precursor's growth hundreds of times, and decide whether there is any. A full layer can jam, since a step's products need their whole size in it, which can give a false lack of growth. Growth can be very sensitive to those sizes: making one residue 7% smaller cut one cycle's a hundredfold, and giving fragments that differ only in H their own sizes, in place of one, moved some onsets by over 200 K, in several functionals alike. Growth counts as the film's where it's near its composition, the precursor doesn't go on depositing with its residues, and no one foreign solid stays favoured, with over one atom a nm² of its foreign elements on the face, through all the doses (in unlimited growth, the precursor's) of the last cycle, or of most of the last ones where they swing. One usually is after some dose, so a real film may be impure. Growth doesn't count as self-limited where a longer dose of the precursor, or of a co-reactant with Al or Zn, was found to raise the deposit steeply, to several layers. All four functionals put every checked deposition from a halide, a carbonyl or RuO4 too far uphill, by about half of its enthalpy's mean size, so a lack of growth, or etching, may be false even where they agree. This model missed our pass mark against published processes (70% of each outcome right, and temperatures within 50 K, better than guessing their median and 75% in order). So did an earlier version, whose cases guided its changes. It ran at its own doses, on flat faces, and is fitted to no case, but wasn't built blind to any. Growth counted, self-limited or not, at any temperature that the paper tried, unless one foreign solid stayed favoured. The figures are rev-vdW-DF2's. Its new cases are too few for a pass. Of 6 processes that grew the metal, it grew it in 3, but all of those are just old cases with one more dose. In 6 that grew an oxide or a nitride, it grew no metal, but nothing else either. For 7 precursors, its temperatures of decomposition were a mean 219 K from the published ones (42% of the absolute temperature; +162 K with its sign), or 120 K (23%; +40 K) if their carbon can become graphite, against 85 K for guessing their median. Many of the published ones are only upper bounds, and one is disputed. On the old cases, which are no test of the changes, it grew the metal in 19 of the 24 that did (RPBE in 4, and rev-vdW-DF2 in 2 if every adsorbate crowds every other), and wrongly in 3 of the 11 that didn't. It was off by 78 K (16%; +58 K) in 18 lowest reported temperatures of growth, against 47 K for guessing, and by 267 K (50%; +255 K) in 8 of decomposition, or 126 K (24%; +37 K) with graphite, against 86 K. Temperatures outside 50 to 650 °C count as those ends, and without graphite 9 of the 15 precursors didn't decompose below 650 °C. Most of the processes that grew the metal burn the ligands of Ru, Rh or Ir, and none confirms the model's growth from a chloride, or of a silicide or an aluminide. The model also missed our pass mark on published processes for Co, Cu, Ni, Pt, W and four nitrides, with no silicide or aluminide among them. They were listed beforehand, but the model was then changed after runs on closely related cycles, and a few weren't calculated. In rev-vdW-DF2 it grew the metal in 13 of 15 that did (7 if every adsorbate crowds every other, and 4 in RPBE), though two of those were only a Cu precursor's own decomposition. The count stayed at 13 until more of nitrogen's steps were added, which made it 14, but that came after these results had been seen, so the gain is no test. It grew the metal in just 2 of 12 more that had been set aside as poorer tests. It grew a conducting nitride in 2 of 10 that did, and only from 450 °C. Of 28 that gave an oxide, another nitride or nothing, it wrongly grew the conductor in 11 (4 with that crowding), and nothing in 14. With O₂ or O₃ as the only co-reactant, all 12 processes of Co, Cu, Ni and W really gave oxides, but it gave the metal in 7. It was off by a mean 122 K (23% of the absolute temperature; +89 K with its sign) in 11 lowest reported temperatures of growth, most of all on the nitrides, against 79 K for guessing their median. In 11 temperatures of decomposition, many only bounds and none on Cu or Ni, it was off by 264 K (51%; +264 K), or 135 K (26%; +84 K) with graphite, against 66 K. Those figures count as 650 °C the 2 that didn't grow below that, and the 7 that didn't decompose (1 with graphite)."], "members": [{"member": "Ru(0001)", "note": "None up to 923 K in RPBE. With shared crowding, 773 K. The cycles already deposit from 448 K in r²SCAN+rVV10 (solid RuO2), and only the favouring of that solid keeps this from counting. How much of it would form wasn't calculated. The model keeps such atoms on top, for another dose to remove, so a real film may be less pure, or that solid. The precursor's carbon has no sink in the model's main runs, so any that stays shuts the face, and limits the growth by assumption. A lack of deposition by the precursor alone, or a window's upper end, is therefore no sign that it's stable. In the other limit, if its carbon can also become graphite with no barrier, which may be too easy, the precursor alone first goes on depositing at 225 °C in rev-vdW-DF2. Only bare C atoms and chains become graphite, so any other fragments can jam the face, and delay that by over 100 K. Up to 400 °C the film is etched as RuO4 in only some functionals (350 to 400 °C in RPBE), so that may be their error.", "rev-vdW-DF2": 448.0, "r²SCAN+rVV10": 473.0, "optB88-vdW": 448.0}, {"member": "Ru(10-11)", "note": "None up to 923 K in RPBE. Perhaps lower in optB88-vdW. At 275 °C rev-vdW-DF2 favours solid C after Ru(PhEt)(chd), by 0.64 eV an atom; and RuO2 after O3, by 0.73 eV an atom. The model keeps such atoms on top, for another dose to remove, so a real film may be less pure, or that solid. The precursor's carbon has no sink in the model's main runs, so any that stays shuts the face, and limits the growth by assumption. A lack of deposition by the precursor alone, or a window's upper end, is therefore no sign that it's stable. In the other limit, if its carbon can also become graphite with no barrier, which may be too easy, the precursor alone first goes on depositing at 350 °C in rev-vdW-DF2. Only bare C atoms and chains become graphite, so any other fragments can jam the face, and delay that by over 100 K. RuO3 leaves as fast as its vapour pressure in the model allows at 650 °C in r²SCAN+rVV10. That rate is an upper bound, and the pressure can be several powers of ten off, so any etching, onset or end of growth there is unsure. Growth counts as self-limited at 75 to 150 and 400 to 475 °C in optB88-vdW, but may not be saturated, since at up to 100 K less the deposit rises steeply with a longer dose. Near or below the simulated amounts of O*, DFT's layers rebuild the face or react, so their saturation is unsure, and a real face may go on reacting.", "r²SCAN+rVV10": 423.0}, {"member": "Ru(10-15)", "note": "Perhaps lower in r²SCAN+rVV10 and optB88-vdW. With shared crowding, none. At 175 °C rev-vdW-DF2 favours solid C after Ru(PhEt)(chd), by 0.80 eV an atom; and RuO2 after O3, by 0.78 eV an atom. The model keeps such atoms on top, for another dose to remove, so a real film may be less pure, or that solid. In the model all sites are alike, and each fragment and top has the best place that was found, so on this face every site can act as the step's edge, and the terraces have no paths of their own. As the precursor lands, a ligand already lets go of much of its hold on the metal, so its binding includes that, and its first barriers aren't those of the whole molecule. Whether a search finds such a form is partly chance, and can make similar precursors' binding differ by over 2 eV. The precursor's carbon has no sink in the model's main runs, so any that stays shuts the face, and limits the growth by assumption. A lack of deposition by the precursor alone, or a window's upper end, is therefore no sign that it's stable. In the other limit, if its carbon can also become graphite with no barrier, which may be too easy, the precursor alone first goes on depositing at 275 °C in rev-vdW-DF2. Only bare C atoms and chains become graphite, so any other fragments can jam the face, and delay that by over 100 K. RuO2 or RuO3 leaves as fast as its vapour pressure in the model allows at 550 to 650 °C in rev-vdW-DF2; 600 to 650 °C in r²SCAN+rVV10; 525 to 650 °C in optB88-vdW; 400 to 600 °C in RPBE. That rate is an upper bound, and the pressure can be several powers of ten off, so any etching, onset or end of growth there is unsure. Growth counts as self-limited at 425 to 500 °C in rev-vdW-DF2; 500 to 525 °C in r²SCAN+rVV10; 125 to 200 °C in RPBE, though it's unlimited at a lower temperature. Only thresholds tell the two apart, so it may still rise in step with the dose. At 200 to 275 °C in rev-vdW-DF2; 225 °C in r²SCAN+rVV10 the cycles don't settle, but swing, and their mean is given. Such swings need the model's uniform layer, and may not be real. Up to 400 °C the film is etched as RuO4 in only some functionals (275 to 400 °C in RPBE), so that may be their error.", "rev-vdW-DF2": 448.0, "RPBE": 348.0}]}, {"quantity": "the lowest temperature at which the precursor by itself goes on depositing its metal, or a carbide, nitride, oxide or phosphide of it, in K", "methods_and_checks": ["Our own mean-field simulations of thermal ALD on one face of the film, every 25 °C from 50 to 650 °C, with rate constants from plane-wave DFT: rev-vdW-DF2's structures and vibrations, and each functional's single points. Doses are 10 Pa of the precursor for 2 s and 100 Pa of each co-reactant for 10 s. optB88-vdW is close kin to rev-vdW-DF2, and RPBE has no dispersion, which can give a molecule a false barrier to landing. The model has only the film's own surface and buries free carbon only where a quantity says so, so it can miss the decomposition that ends a real window. It assumes that by-products never return, so that an uphill cycle can run, that a dose of Si or B limits itself, and that just one layer of a compound film can react in a cycle, and mixes freely. It also assumes that H and a co-reactant's own species don't crowd the precursor's, though in DFT's layers they do. Many windows rest on that, so a note gives rev-vdW-DF2's value with shared crowding where it differs. Each cycle has its own list of steps, whose choice can change a carbon-bearing precursor's growth hundreds of times, and decide whether there is any. A full layer can jam, since a step's products need their whole size in it, which can give a false lack of growth. Growth can be very sensitive to those sizes: making one residue 7% smaller cut one cycle's a hundredfold, and giving fragments that differ only in H their own sizes, in place of one, moved some onsets by over 200 K, in several functionals alike. Growth counts as the film's where it's near its composition, the precursor doesn't go on depositing with its residues, and no one foreign solid stays favoured, with over one atom a nm² of its foreign elements on the face, through all the doses (in unlimited growth, the precursor's) of the last cycle, or of most of the last ones where they swing. One usually is after some dose, so a real film may be impure. Growth doesn't count as self-limited where a longer dose of the precursor, or of a co-reactant with Al or Zn, was found to raise the deposit steeply, to several layers. All four functionals put every checked deposition from a halide, a carbonyl or RuO4 too far uphill, by about half of its enthalpy's mean size, so a lack of growth, or etching, may be false even where they agree. This model missed our pass mark against published processes (70% of each outcome right, and temperatures within 50 K, better than guessing their median and 75% in order). So did an earlier version, whose cases guided its changes. It ran at its own doses, on flat faces, and is fitted to no case, but wasn't built blind to any. Growth counted, self-limited or not, at any temperature that the paper tried, unless one foreign solid stayed favoured. The figures are rev-vdW-DF2's. Its new cases are too few for a pass. Of 6 processes that grew the metal, it grew it in 3, but all of those are just old cases with one more dose. In 6 that grew an oxide or a nitride, it grew no metal, but nothing else either. For 7 precursors, its temperatures of decomposition were a mean 219 K from the published ones (42% of the absolute temperature; +162 K with its sign), or 120 K (23%; +40 K) if their carbon can become graphite, against 85 K for guessing their median. Many of the published ones are only upper bounds, and one is disputed. On the old cases, which are no test of the changes, it grew the metal in 19 of the 24 that did (RPBE in 4, and rev-vdW-DF2 in 2 if every adsorbate crowds every other), and wrongly in 3 of the 11 that didn't. It was off by 78 K (16%; +58 K) in 18 lowest reported temperatures of growth, against 47 K for guessing, and by 267 K (50%; +255 K) in 8 of decomposition, or 126 K (24%; +37 K) with graphite, against 86 K. Temperatures outside 50 to 650 °C count as those ends, and without graphite 9 of the 15 precursors didn't decompose below 650 °C. Most of the processes that grew the metal burn the ligands of Ru, Rh or Ir, and none confirms the model's growth from a chloride, or of a silicide or an aluminide. The model also missed our pass mark on published processes for Co, Cu, Ni, Pt, W and four nitrides, with no silicide or aluminide among them. They were listed beforehand, but the model was then changed after runs on closely related cycles, and a few weren't calculated. In rev-vdW-DF2 it grew the metal in 13 of 15 that did (7 if every adsorbate crowds every other, and 4 in RPBE), though two of those were only a Cu precursor's own decomposition. The count stayed at 13 until more of nitrogen's steps were added, which made it 14, but that came after these results had been seen, so the gain is no test. It grew the metal in just 2 of 12 more that had been set aside as poorer tests. It grew a conducting nitride in 2 of 10 that did, and only from 450 °C. Of 28 that gave an oxide, another nitride or nothing, it wrongly grew the conductor in 11 (4 with that crowding), and nothing in 14. With O₂ or O₃ as the only co-reactant, all 12 processes of Co, Cu, Ni and W really gave oxides, but it gave the metal in 7. It was off by a mean 122 K (23% of the absolute temperature; +89 K with its sign) in 11 lowest reported temperatures of growth, most of all on the nitrides, against 79 K for guessing their median. In 11 temperatures of decomposition, many only bounds and none on Cu or Ni, it was off by 264 K (51%; +264 K), or 135 K (26%; +84 K) with graphite, against 66 K. Those figures count as 650 °C the 2 that didn't grow below that, and the 7 that didn't decompose (1 with graphite)."], "members": [{"member": "Ru(0001)", "note": "No temperature can be given in rev-vdW-DF2, r²SCAN+rVV10 and RPBE. The precursor's carbon has no sink in the model's main runs, so any that stays shuts the face, and limits the growth by assumption. A lack of deposition by the precursor alone, or a window's upper end, is therefore no sign that it's stable. In the other limit, if its carbon can also become graphite with no barrier, which may be too easy, the precursor alone first goes on depositing at 225 °C in rev-vdW-DF2. Only bare C atoms and chains become graphite, so any other fragments can jam the face, and delay that by over 100 K.", "optB88-vdW": 773.0}, {"member": "Ru(10-11)", "note": "No temperature can be given in rev-vdW-DF2, r²SCAN+rVV10, optB88-vdW and RPBE. The precursor's carbon has no sink in the model's main runs, so any that stays shuts the face, and limits the growth by assumption. A lack of deposition by the precursor alone, or a window's upper end, is therefore no sign that it's stable. In the other limit, if its carbon can also become graphite with no barrier, which may be too easy, the precursor alone first goes on depositing at 350 °C in rev-vdW-DF2. Only bare C atoms and chains become graphite, so any other fragments can jam the face, and delay that by over 100 K."}, {"member": "Ru(10-15)", "note": "No temperature can be given in rev-vdW-DF2. In the model all sites are alike, and each fragment and top has the best place that was found, so on this face every site can act as the step's edge, and the terraces have no paths of their own. As the precursor lands, a ligand already lets go of much of its hold on the metal, so its binding includes that, and its first barriers aren't those of the whole molecule. Whether a search finds such a form is partly chance, and can make similar precursors' binding differ by over 2 eV. The precursor's carbon has no sink in the model's main runs, so any that stays shuts the face, and limits the growth by assumption. A lack of deposition by the precursor alone, or a window's upper end, is therefore no sign that it's stable. In the other limit, if its carbon can also become graphite with no barrier, which may be too easy, the precursor alone first goes on depositing at 275 °C in rev-vdW-DF2. Only bare C atoms and chains become graphite, so any other fragments can jam the face, and delay that by over 100 K.", "optB88-vdW": 423.0, "RPBE": 473.0}]}, {"quantity": "the lowest temperature at which one dose of the precursor by itself leaves a C atom a nm² in broken ligands, in K", "methods_and_checks": ["Our own mean-field simulations of thermal ALD on one face of the film, every 25 °C from 50 to 650 °C, with rate constants from plane-wave DFT: rev-vdW-DF2's structures and vibrations, and each functional's single points. Doses are 10 Pa of the precursor for 2 s and 100 Pa of each co-reactant for 10 s. optB88-vdW is close kin to rev-vdW-DF2, and RPBE has no dispersion, which can give a molecule a false barrier to landing. The model has only the film's own surface and buries free carbon only where a quantity says so, so it can miss the decomposition that ends a real window. It assumes that by-products never return, so that an uphill cycle can run, that a dose of Si or B limits itself, and that just one layer of a compound film can react in a cycle, and mixes freely. It also assumes that H and a co-reactant's own species don't crowd the precursor's, though in DFT's layers they do. Many windows rest on that, so a note gives rev-vdW-DF2's value with shared crowding where it differs. Each cycle has its own list of steps, whose choice can change a carbon-bearing precursor's growth hundreds of times, and decide whether there is any. A full layer can jam, since a step's products need their whole size in it, which can give a false lack of growth. Growth can be very sensitive to those sizes: making one residue 7% smaller cut one cycle's a hundredfold, and giving fragments that differ only in H their own sizes, in place of one, moved some onsets by over 200 K, in several functionals alike. Growth counts as the film's where it's near its composition, the precursor doesn't go on depositing with its residues, and no one foreign solid stays favoured, with over one atom a nm² of its foreign elements on the face, through all the doses (in unlimited growth, the precursor's) of the last cycle, or of most of the last ones where they swing. One usually is after some dose, so a real film may be impure. Growth doesn't count as self-limited where a longer dose of the precursor, or of a co-reactant with Al or Zn, was found to raise the deposit steeply, to several layers. All four functionals put every checked deposition from a halide, a carbonyl or RuO4 too far uphill, by about half of its enthalpy's mean size, so a lack of growth, or etching, may be false even where they agree. This model missed our pass mark against published processes (70% of each outcome right, and temperatures within 50 K, better than guessing their median and 75% in order). So did an earlier version, whose cases guided its changes. It ran at its own doses, on flat faces, and is fitted to no case, but wasn't built blind to any. Growth counted, self-limited or not, at any temperature that the paper tried, unless one foreign solid stayed favoured. The figures are rev-vdW-DF2's. Its new cases are too few for a pass. Of 6 processes that grew the metal, it grew it in 3, but all of those are just old cases with one more dose. In 6 that grew an oxide or a nitride, it grew no metal, but nothing else either. For 7 precursors, its temperatures of decomposition were a mean 219 K from the published ones (42% of the absolute temperature; +162 K with its sign), or 120 K (23%; +40 K) if their carbon can become graphite, against 85 K for guessing their median. Many of the published ones are only upper bounds, and one is disputed. On the old cases, which are no test of the changes, it grew the metal in 19 of the 24 that did (RPBE in 4, and rev-vdW-DF2 in 2 if every adsorbate crowds every other), and wrongly in 3 of the 11 that didn't. It was off by 78 K (16%; +58 K) in 18 lowest reported temperatures of growth, against 47 K for guessing, and by 267 K (50%; +255 K) in 8 of decomposition, or 126 K (24%; +37 K) with graphite, against 86 K. Temperatures outside 50 to 650 °C count as those ends, and without graphite 9 of the 15 precursors didn't decompose below 650 °C. Most of the processes that grew the metal burn the ligands of Ru, Rh or Ir, and none confirms the model's growth from a chloride, or of a silicide or an aluminide. The model also missed our pass mark on published processes for Co, Cu, Ni, Pt, W and four nitrides, with no silicide or aluminide among them. They were listed beforehand, but the model was then changed after runs on closely related cycles, and a few weren't calculated. In rev-vdW-DF2 it grew the metal in 13 of 15 that did (7 if every adsorbate crowds every other, and 4 in RPBE), though two of those were only a Cu precursor's own decomposition. The count stayed at 13 until more of nitrogen's steps were added, which made it 14, but that came after these results had been seen, so the gain is no test. It grew the metal in just 2 of 12 more that had been set aside as poorer tests. It grew a conducting nitride in 2 of 10 that did, and only from 450 °C. Of 28 that gave an oxide, another nitride or nothing, it wrongly grew the conductor in 11 (4 with that crowding), and nothing in 14. With O₂ or O₃ as the only co-reactant, all 12 processes of Co, Cu, Ni and W really gave oxides, but it gave the metal in 7. It was off by a mean 122 K (23% of the absolute temperature; +89 K with its sign) in 11 lowest reported temperatures of growth, most of all on the nitrides, against 79 K for guessing their median. In 11 temperatures of decomposition, many only bounds and none on Cu or Ni, it was off by 264 K (51%; +264 K), or 135 K (26%; +84 K) with graphite, against 66 K. Those figures count as 650 °C the 2 that didn't grow below that, and the 7 that didn't decompose (1 with graphite)."], "members": [{"member": "Ru(0001)", "note": "None up to 923 K in RPBE. Perhaps lower in rev-vdW-DF2, r²SCAN+rVV10 and optB88-vdW. The precursor's carbon has no sink in the model's main runs, so any that stays shuts the face, and limits the growth by assumption. A lack of deposition by the precursor alone, or a window's upper end, is therefore no sign that it's stable. In the other limit, if its carbon can also become graphite with no barrier, which may be too easy, the precursor alone first goes on depositing at 225 °C in rev-vdW-DF2. Only bare C atoms and chains become graphite, so any other fragments can jam the face, and delay that by over 100 K."}, {"member": "Ru(10-11)", "note": "None up to 923 K in RPBE. Perhaps lower in rev-vdW-DF2, r²SCAN+rVV10 and optB88-vdW. The precursor's carbon has no sink in the model's main runs, so any that stays shuts the face, and limits the growth by assumption. A lack of deposition by the precursor alone, or a window's upper end, is therefore no sign that it's stable. In the other limit, if its carbon can also become graphite with no barrier, which may be too easy, the precursor alone first goes on depositing at 350 °C in rev-vdW-DF2. Only bare C atoms and chains become graphite, so any other fragments can jam the face, and delay that by over 100 K."}, {"member": "Ru(10-15)", "note": "Perhaps lower in rev-vdW-DF2, r²SCAN+rVV10, optB88-vdW and RPBE. In the model all sites are alike, and each fragment and top has the best place that was found, so on this face every site can act as the step's edge, and the terraces have no paths of their own. As the precursor lands, a ligand already lets go of much of its hold on the metal, so its binding includes that, and its first barriers aren't those of the whole molecule. Whether a search finds such a form is partly chance, and can make similar precursors' binding differ by over 2 eV. The precursor's carbon has no sink in the model's main runs, so any that stays shuts the face, and limits the growth by assumption. A lack of deposition by the precursor alone, or a window's upper end, is therefore no sign that it's stable. In the other limit, if its carbon can also become graphite with no barrier, which may be too easy, the precursor alone first goes on depositing at 275 °C in rev-vdW-DF2. Only bare C atoms and chains become graphite, so any other fragments can jam the face, and delay that by over 100 K."}]}, {"quantity": "the lowest temperature at which the precursor by itself goes on depositing if its carbon can also become graphite with no barrier, in K", "methods_and_checks": ["Our own mean-field simulations of thermal ALD on one face of the film, every 25 °C from 50 to 650 °C, with rate constants from plane-wave DFT: rev-vdW-DF2's structures and vibrations, and each functional's single points. Doses are 10 Pa of the precursor for 2 s and 100 Pa of each co-reactant for 10 s. optB88-vdW is close kin to rev-vdW-DF2, and RPBE has no dispersion, which can give a molecule a false barrier to landing. The model has only the film's own surface and buries free carbon only where a quantity says so, so it can miss the decomposition that ends a real window. It assumes that by-products never return, so that an uphill cycle can run, that a dose of Si or B limits itself, and that just one layer of a compound film can react in a cycle, and mixes freely. It also assumes that H and a co-reactant's own species don't crowd the precursor's, though in DFT's layers they do. Many windows rest on that, so a note gives rev-vdW-DF2's value with shared crowding where it differs. Each cycle has its own list of steps, whose choice can change a carbon-bearing precursor's growth hundreds of times, and decide whether there is any. A full layer can jam, since a step's products need their whole size in it, which can give a false lack of growth. Growth can be very sensitive to those sizes: making one residue 7% smaller cut one cycle's a hundredfold, and giving fragments that differ only in H their own sizes, in place of one, moved some onsets by over 200 K, in several functionals alike. Growth counts as the film's where it's near its composition, the precursor doesn't go on depositing with its residues, and no one foreign solid stays favoured, with over one atom a nm² of its foreign elements on the face, through all the doses (in unlimited growth, the precursor's) of the last cycle, or of most of the last ones where they swing. One usually is after some dose, so a real film may be impure. Growth doesn't count as self-limited where a longer dose of the precursor, or of a co-reactant with Al or Zn, was found to raise the deposit steeply, to several layers. All four functionals put every checked deposition from a halide, a carbonyl or RuO4 too far uphill, by about half of its enthalpy's mean size, so a lack of growth, or etching, may be false even where they agree. This model missed our pass mark against published processes (70% of each outcome right, and temperatures within 50 K, better than guessing their median and 75% in order). So did an earlier version, whose cases guided its changes. It ran at its own doses, on flat faces, and is fitted to no case, but wasn't built blind to any. Growth counted, self-limited or not, at any temperature that the paper tried, unless one foreign solid stayed favoured. The figures are rev-vdW-DF2's. Its new cases are too few for a pass. Of 6 processes that grew the metal, it grew it in 3, but all of those are just old cases with one more dose. In 6 that grew an oxide or a nitride, it grew no metal, but nothing else either. For 7 precursors, its temperatures of decomposition were a mean 219 K from the published ones (42% of the absolute temperature; +162 K with its sign), or 120 K (23%; +40 K) if their carbon can become graphite, against 85 K for guessing their median. Many of the published ones are only upper bounds, and one is disputed. On the old cases, which are no test of the changes, it grew the metal in 19 of the 24 that did (RPBE in 4, and rev-vdW-DF2 in 2 if every adsorbate crowds every other), and wrongly in 3 of the 11 that didn't. It was off by 78 K (16%; +58 K) in 18 lowest reported temperatures of growth, against 47 K for guessing, and by 267 K (50%; +255 K) in 8 of decomposition, or 126 K (24%; +37 K) with graphite, against 86 K. Temperatures outside 50 to 650 °C count as those ends, and without graphite 9 of the 15 precursors didn't decompose below 650 °C. Most of the processes that grew the metal burn the ligands of Ru, Rh or Ir, and none confirms the model's growth from a chloride, or of a silicide or an aluminide. The model also missed our pass mark on published processes for Co, Cu, Ni, Pt, W and four nitrides, with no silicide or aluminide among them. They were listed beforehand, but the model was then changed after runs on closely related cycles, and a few weren't calculated. In rev-vdW-DF2 it grew the metal in 13 of 15 that did (7 if every adsorbate crowds every other, and 4 in RPBE), though two of those were only a Cu precursor's own decomposition. The count stayed at 13 until more of nitrogen's steps were added, which made it 14, but that came after these results had been seen, so the gain is no test. It grew the metal in just 2 of 12 more that had been set aside as poorer tests. It grew a conducting nitride in 2 of 10 that did, and only from 450 °C. Of 28 that gave an oxide, another nitride or nothing, it wrongly grew the conductor in 11 (4 with that crowding), and nothing in 14. With O₂ or O₃ as the only co-reactant, all 12 processes of Co, Cu, Ni and W really gave oxides, but it gave the metal in 7. It was off by a mean 122 K (23% of the absolute temperature; +89 K with its sign) in 11 lowest reported temperatures of growth, most of all on the nitrides, against 79 K for guessing their median. In 11 temperatures of decomposition, many only bounds and none on Cu or Ni, it was off by 264 K (51%; +264 K), or 135 K (26%; +84 K) with graphite, against 66 K. Those figures count as 650 °C the 2 that didn't grow below that, and the 7 that didn't decompose (1 with graphite)."], "members": [{"member": "Ru(0001)", "note": "No temperature can be given in RPBE. With shared crowding, 523 K. The precursor's carbon has no sink in the model's main runs, so any that stays shuts the face, and limits the growth by assumption. A lack of deposition by the precursor alone, or a window's upper end, is therefore no sign that it's stable. In the other limit, if its carbon can also become graphite with no barrier, which may be too easy, the precursor alone first goes on depositing at 225 °C in rev-vdW-DF2. Only bare C atoms and chains become graphite, so any other fragments can jam the face, and delay that by over 100 K.", "rev-vdW-DF2": 498.0, "r²SCAN+rVV10": 548.0, "optB88-vdW": 498.0}, {"member": "Ru(10-11)", "note": "No temperature can be given in RPBE. The precursor's carbon has no sink in the model's main runs, so any that stays shuts the face, and limits the growth by assumption. A lack of deposition by the precursor alone, or a window's upper end, is therefore no sign that it's stable. In the other limit, if its carbon can also become graphite with no barrier, which may be too easy, the precursor alone first goes on depositing at 350 °C in rev-vdW-DF2. Only bare C atoms and chains become graphite, so any other fragments can jam the face, and delay that by over 100 K.", "rev-vdW-DF2": 623.0, "r²SCAN+rVV10": 673.0}, {"member": "Ru(10-15)", "note": "In the model all sites are alike, and each fragment and top has the best place that was found, so on this face every site can act as the step's edge, and the terraces have no paths of their own. As the precursor lands, a ligand already lets go of much of its hold on the metal, so its binding includes that, and its first barriers aren't those of the whole molecule. Whether a search finds such a form is partly chance, and can make similar precursors' binding differ by over 2 eV. The precursor's carbon has no sink in the model's main runs, so any that stays shuts the face, and limits the growth by assumption. A lack of deposition by the precursor alone, or a window's upper end, is therefore no sign that it's stable. In the other limit, if its carbon can also become graphite with no barrier, which may be too easy, the precursor alone first goes on depositing at 275 °C in rev-vdW-DF2. Only bare C atoms and chains become graphite, so any other fragments can jam the face, and delay that by over 100 K.", "rev-vdW-DF2": 548.0, "optB88-vdW": 423.0, "RPBE": 473.0}]}, {"quantity": "the width of the film's window of self-limited growth up to 400 °C, in K (25 for each temperature in it)", "methods_and_checks": ["Our own mean-field simulations of thermal ALD on one face of the film, every 25 °C from 50 to 650 °C, with rate constants from plane-wave DFT: rev-vdW-DF2's structures and vibrations, and each functional's single points. Doses are 10 Pa of the precursor for 2 s and 100 Pa of each co-reactant for 10 s. optB88-vdW is close kin to rev-vdW-DF2, and RPBE has no dispersion, which can give a molecule a false barrier to landing. The model has only the film's own surface and buries free carbon only where a quantity says so, so it can miss the decomposition that ends a real window. It assumes that by-products never return, so that an uphill cycle can run, that a dose of Si or B limits itself, and that just one layer of a compound film can react in a cycle, and mixes freely. It also assumes that H and a co-reactant's own species don't crowd the precursor's, though in DFT's layers they do. Many windows rest on that, so a note gives rev-vdW-DF2's value with shared crowding where it differs. Each cycle has its own list of steps, whose choice can change a carbon-bearing precursor's growth hundreds of times, and decide whether there is any. A full layer can jam, since a step's products need their whole size in it, which can give a false lack of growth. Growth can be very sensitive to those sizes: making one residue 7% smaller cut one cycle's a hundredfold, and giving fragments that differ only in H their own sizes, in place of one, moved some onsets by over 200 K, in several functionals alike. Growth counts as the film's where it's near its composition, the precursor doesn't go on depositing with its residues, and no one foreign solid stays favoured, with over one atom a nm² of its foreign elements on the face, through all the doses (in unlimited growth, the precursor's) of the last cycle, or of most of the last ones where they swing. One usually is after some dose, so a real film may be impure. Growth doesn't count as self-limited where a longer dose of the precursor, or of a co-reactant with Al or Zn, was found to raise the deposit steeply, to several layers. All four functionals put every checked deposition from a halide, a carbonyl or RuO4 too far uphill, by about half of its enthalpy's mean size, so a lack of growth, or etching, may be false even where they agree. This model missed our pass mark against published processes (70% of each outcome right, and temperatures within 50 K, better than guessing their median and 75% in order). So did an earlier version, whose cases guided its changes. It ran at its own doses, on flat faces, and is fitted to no case, but wasn't built blind to any. Growth counted, self-limited or not, at any temperature that the paper tried, unless one foreign solid stayed favoured. The figures are rev-vdW-DF2's. Its new cases are too few for a pass. Of 6 processes that grew the metal, it grew it in 3, but all of those are just old cases with one more dose. In 6 that grew an oxide or a nitride, it grew no metal, but nothing else either. For 7 precursors, its temperatures of decomposition were a mean 219 K from the published ones (42% of the absolute temperature; +162 K with its sign), or 120 K (23%; +40 K) if their carbon can become graphite, against 85 K for guessing their median. Many of the published ones are only upper bounds, and one is disputed. On the old cases, which are no test of the changes, it grew the metal in 19 of the 24 that did (RPBE in 4, and rev-vdW-DF2 in 2 if every adsorbate crowds every other), and wrongly in 3 of the 11 that didn't. It was off by 78 K (16%; +58 K) in 18 lowest reported temperatures of growth, against 47 K for guessing, and by 267 K (50%; +255 K) in 8 of decomposition, or 126 K (24%; +37 K) with graphite, against 86 K. Temperatures outside 50 to 650 °C count as those ends, and without graphite 9 of the 15 precursors didn't decompose below 650 °C. Most of the processes that grew the metal burn the ligands of Ru, Rh or Ir, and none confirms the model's growth from a chloride, or of a silicide or an aluminide. The model also missed our pass mark on published processes for Co, Cu, Ni, Pt, W and four nitrides, with no silicide or aluminide among them. They were listed beforehand, but the model was then changed after runs on closely related cycles, and a few weren't calculated. In rev-vdW-DF2 it grew the metal in 13 of 15 that did (7 if every adsorbate crowds every other, and 4 in RPBE), though two of those were only a Cu precursor's own decomposition. The count stayed at 13 until more of nitrogen's steps were added, which made it 14, but that came after these results had been seen, so the gain is no test. It grew the metal in just 2 of 12 more that had been set aside as poorer tests. It grew a conducting nitride in 2 of 10 that did, and only from 450 °C. Of 28 that gave an oxide, another nitride or nothing, it wrongly grew the conductor in 11 (4 with that crowding), and nothing in 14. With O₂ or O₃ as the only co-reactant, all 12 processes of Co, Cu, Ni and W really gave oxides, but it gave the metal in 7. It was off by a mean 122 K (23% of the absolute temperature; +89 K with its sign) in 11 lowest reported temperatures of growth, most of all on the nitrides, against 79 K for guessing their median. In 11 temperatures of decomposition, many only bounds and none on Cu or Ni, it was off by 264 K (51%; +264 K), or 135 K (26%; +84 K) with graphite, against 66 K. Those figures count as 650 °C the 2 that didn't grow below that, and the 7 that didn't decompose (1 with graphite)."], "members": [{"member": "Ru(0001)", "note": "With shared crowding, 0 K. The precursor's own deposition leaves 50 K of rev-vdW-DF2's window if its carbon can also become graphite with no barrier. The model keeps such atoms on top, for another dose to remove, so a real film may be less pure, or that solid. The precursor's carbon has no sink in the model's main runs, so any that stays shuts the face, and limits the growth by assumption. A lack of deposition by the precursor alone, or a window's upper end, is therefore no sign that it's stable. In the other limit, if its carbon can also become graphite with no barrier, which may be too easy, the precursor alone first goes on depositing at 225 °C in rev-vdW-DF2. Only bare C atoms and chains become graphite, so any other fragments can jam the face, and delay that by over 100 K. Up to 400 °C the film is etched as RuO4 in only some functionals (350 to 400 °C in RPBE), so that may be their error.", "r²SCAN+rVV10": 225.0, "optB88-vdW": 250.0, "RPBE": 0.0}, {"member": "Ru(10-11)", "note": "With shared crowding, 0 K. At 275 °C rev-vdW-DF2 favours solid C after Ru(PhEt)(chd), by 0.64 eV an atom; and RuO2 after O3, by 0.73 eV an atom. The model keeps such atoms on top, for another dose to remove, so a real film may be less pure, or that solid. The precursor's carbon has no sink in the model's main runs, so any that stays shuts the face, and limits the growth by assumption. A lack of deposition by the precursor alone, or a window's upper end, is therefore no sign that it's stable. In the other limit, if its carbon can also become graphite with no barrier, which may be too easy, the precursor alone first goes on depositing at 350 °C in rev-vdW-DF2. Only bare C atoms and chains become graphite, so any other fragments can jam the face, and delay that by over 100 K. RuO3 leaves as fast as its vapour pressure in the model allows at 650 °C in r²SCAN+rVV10. That rate is an upper bound, and the pressure can be several powers of ten off, so any etching, onset or end of growth there is unsure. Growth counts as self-limited at 75 to 150 and 400 to 475 °C in optB88-vdW, but may not be saturated, since at up to 100 K less the deposit rises steeply with a longer dose. Near or below the simulated amounts of O*, DFT's layers rebuild the face or react, so their saturation is unsure, and a real face may go on reacting.", "r²SCAN+rVV10": 275.0, "RPBE": 0.0}, {"member": "Ru(10-15)", "note": "In the model all sites are alike, and each fragment and top has the best place that was found, so on this face every site can act as the step's edge, and the terraces have no paths of their own. As the precursor lands, a ligand already lets go of much of its hold on the metal, so its binding includes that, and its first barriers aren't those of the whole molecule. Whether a search finds such a form is partly chance, and can make similar precursors' binding differ by over 2 eV. The precursor's carbon has no sink in the model's main runs, so any that stays shuts the face, and limits the growth by assumption. A lack of deposition by the precursor alone, or a window's upper end, is therefore no sign that it's stable. In the other limit, if its carbon can also become graphite with no barrier, which may be too easy, the precursor alone first goes on depositing at 275 °C in rev-vdW-DF2. Only bare C atoms and chains become graphite, so any other fragments can jam the face, and delay that by over 100 K. RuO2 or RuO3 leaves as fast as its vapour pressure in the model allows at 550 to 650 °C in rev-vdW-DF2; 600 to 650 °C in r²SCAN+rVV10; 525 to 650 °C in optB88-vdW; 400 to 600 °C in RPBE. That rate is an upper bound, and the pressure can be several powers of ten off, so any etching, onset or end of growth there is unsure. Growth counts as self-limited at 425 to 500 °C in rev-vdW-DF2; 500 to 525 °C in r²SCAN+rVV10; 125 to 200 °C in RPBE, though it's unlimited at a lower temperature. Only thresholds tell the two apart, so it may still rise in step with the dose. At 200 to 275 °C in rev-vdW-DF2; 225 °C in r²SCAN+rVV10 the cycles don't settle, but swing, and their mean is given. Such swings need the model's uniform layer, and may not be real. Up to 400 °C the film is etched as RuO4 in only some functionals (275 to 400 °C in RPBE), so that may be their error.", "r²SCAN+rVV10": 75.0, "optB88-vdW": 25.0, "RPBE": 125.0}]}]}